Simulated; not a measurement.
{"formula": "Rh4ZnAl3", "space_group": "I4/mmm", "property": "plasma frequency and Fermi velocity", "method": {"name": "r²SCAN", "program": "The DFT code and BoltzTraP2 26.3.1", "known_error": "In our tests on 28 metals, its plasma frequencies missed the measured ones by 13% in the median and were mostly too high, most of all in the magnets Fe and FeSn, at 1.7 and 2.6 times the measured."}, "notes": ["BoltzTraP2 interpolated the bands from 525 irreducible k-points. The sums over the Fermi surface are at 300 K, without spin–orbit coupling. The plasma frequency is Drude's, unscreened. All electrons are taken to have one mean free path λ, which isn't calculated. Correlations that make electrons heavier are left out."], "values": {"plasma_frequency_eV": 4.86, "rms_fermi_velocity_1e5_m_per_s": 8.0, "resistivity_times_mean_free_path_1e-16_ohm_m2": 19.8, "lowest_plasma_frequency_eV": 4.69, "highest_plasma_frequency_eV": 4.94, "resistivity_times_mean_free_path_along_best_axis_1e-16_ohm_m2": 19.3, "resistivity_times_mean_free_path_along_worst_axis_1e-16_ohm_m2": 20.9}, "structure": {"cell": {"a": 4.209, "c": 11.913}, "sites": [["Rh", "8g", 0, 0.5, 0.1264], ["Zn", "2a", 0, 0, 0], ["Al", "2b", 0, 0, 0.5], ["Al", "4e", 0, 0, 0.2484]], "relaxed_in": "r²SCAN", "starting_structure": "a guess, made by putting other elements into another crystal's structure, and relaxing or resizing it with learned potentials"}, "ground_state": {"method": "r²SCAN", "program": "dft", "energy_above_hull_meV_per_atom": 0, "magnetic_order": "none"}, "notes_on_the_results": {"notes": ["The plasma frequency is 4.94 eV in the ab plane and 4.69 along c, with a root mean square of 4.86. On their own k-mesh, these sums have 0.19 states per eV and atom at the Fermi level.", "The resistivity times λ is 19.3 × 10⁻¹⁶ Ω m² in the ab plane and 20.9 along c, with a harmonic mean of 19.8."]}, "run_times": {"this_property": ["r²SCAN single point with band energies, 2 runs (8 atoms, 400 k-points): 11 s (bands at 87 k-points) and 15 s (bands at 180 k-points) on 4 vCPUs (AMD EPYC).", "r²SCAN single point with band energies, 3 runs (8 atoms, 400 k-points): from 8 s (bands at 320 k-points) to 10 s (bands at 525 k-points) on 16 vCPUs (AMD EPYC), summing to 26 s.", "BoltzTraP2, band interpolation and Boltzmann transport, 3 runs (8 atoms, 6 bands): from 7 s (180 irreducible k-points) to 10 s (525 irreducible k-points) on 4 vCPUs (AMD EPYC), summing to 25 s.", "Together these used 10 vCPU-minutes."]}}